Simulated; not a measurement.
{"subject": "Segregation of Al to the Σ11 (113)[1-10] symmetric tilt boundary of Au (fcc)", "series": ["Guests at the Σ11 (113)[1-10] symmetric tilt boundary of Au (fcc), in which the guest changes", "Al at the grain boundaries of Au (fcc), in which the boundary changes", "Al at the Σ11 (113)[1-10] symmetric tilt boundary of fcc metals, in which the host changes"], "method": "Plane-wave PAW r²SCAN, at a cutoff of 420 eV, with no spin–orbit coupling, zero-point energy or entropy. The periodic cell has 110 sites and one guest for every 0.71 nm² of the boundary, 8.7 Å from its images. Its size is fixed, and its second boundary, whose atoms are held, is 13.8 Å away. The learned potential PET-MAD proposed forms at the boundary from 19 starts. r²SCAN relaxed 6 of those forms, mostly the likeliest to be lowest. The perfect crystal, in a cell of 108 sites, was searched likewise. The starts had the guest both on sites and in holes, and an atom that it replaces goes to the perfect crystal. A guest beside a vacancy wasn't tried, and a large one may lie lower there. Relaxations ran to 0.015 eV/Å, looser than the program's default, on 6 k-points with a Gaussian smearing of 0.25 eV. Each energy is a single point on 29 k-points, at a smearing of 0.15 eV, with a search for lower electronic states, extrapolated to no smearing. In those the program solves a few k-points and interpolates to the rest, which isn't its default, and the search's trials take a coarser mesh. The other cells' meshes are about as dense. The other methods are such single points on r²SCAN's lowest structures, scaled to their own volume of Au: PBEsol (330 eV, lengths × 0.9893) and RPBE (330 eV, lengths × 1.0183). Neighbours are an element's atoms up to 1.25 times as far as its nearest. A segregation energy is a form's energy less that of the guest's lowest form in the perfect crystal, so a negative one means that the boundary binds it. Whether the guest would dissolve or precipitate isn't tested.", "known_errors": "In our tests on 14 cases in metals, twice the area moved the lowest segregation energy by 0.04 eV on average (6% of the mean size, and at most 0.20 eV), and the change in the work of separation by 0.05 eV on average (5% of the mean size, and at most 0.39 eV). Harder searches on other potentials found a form over 0.05 eV lower, in the bulk or at the boundary, in none of 40 random cases, and on the faces in 1 of 40.", "lab_check": "This sort missed its lab check, of segregation energies in metals. Differences between guests' enthalpies in one metal were off by 0.43 eV, or 139% of their measured size. The median of three of our higher-energy boundaries stood for a polycrystal. Ours is the lowest site's energy at 0 K, while a measurement is made hot, and averages over many sites.", "clean_boundary": {"method": "r²SCAN", "crystal": "fcc", "sigma": 11, "disorientation_deg": 50.48, "energy_J_m2": 0.129, "excess_volume_A": 0.14, "work_of_separation_J_m2": 2.0, "roomiest_hole_radius_A": 2.22, "roomiest_hole_radius_in_the_bulk_A": 2.06, "repeat_in_coincidence_cells": 1, "found_by": "A search of 3,383 trials on interatomic potentials, ranked by the learned PET-MAD, varied the grains' slide, the boundary's number of atoms and its repeat, at the crystal's composition. r²SCAN relaxed the lowest candidates, and this is the lowest of those that ended soundly, or the simplest that ties with it."}, "in_the_perfect_crystal": [{"form": "in place of Au", "r²SCAN": {"site_without_the_guest": {"neighbours": "12 Au at a mean 2.92 Å", "Voronoi_volume_A3": 17.5}, "guest_to_neighbours_A": {"Au": [2.86, 2.86, 2.86, 2.86, 2.86, 2.86, 2.86, 2.86, 2.86, 2.86, 2.87, 2.87]}, "guest_Voronoi_volume_A3": 16.6, "largest_move_of_the_host_A": 0.06, "guest_Bader_charge_e": 1.8}}, {"form": "interstitial", "r²SCAN": {"nearest_site_of_the_clean_cell_A": 1.59, "guest_to_neighbours_A": {"Au": [2.35, 2.39, 2.44, 2.45, 2.51, 2.59]}, "guest_Voronoi_volume_A3": 13.9, "largest_move_of_the_host_A": 0.76, "guest_Bader_charge_e": 2.16, "above_the_lowest_eV": 1.87}}], "at_the_boundary": [{"form": "in place of Au, 1.4 Å from the plane", "such_places_per_nm2": 14.18, "r²SCAN": {"site_without_the_guest": {"neighbours": "11 Au at a mean 2.90 Å", "Voronoi_volume_A3": 18.0}, "guest_to_neighbours_A": {"Au": [2.58, 2.75, 2.77, 2.77, 2.77, 2.77, 2.82, 2.82, 3.0, 3.05, 3.05]}, "guest_Voronoi_volume_A3": 16.5, "largest_move_of_the_host_A": 0.26, "guest_Bader_charge_e": 1.91, "segregation_energy_eV": -0.12}}, {"form": "in place of Au, 2.5 Å from the plane", "such_places_per_nm2": 14.18, "r²SCAN": {"site_without_the_guest": {"neighbours": "12 Au at a mean 2.92 Å", "Voronoi_volume_A3": 17.6}, "guest_to_neighbours_A": {"Au": [2.75, 2.78, 2.78, 2.85, 2.85, 2.88, 2.88, 2.89, 2.89, 2.95, 2.95, 2.95]}, "guest_Voronoi_volume_A3": 16.6, "largest_move_of_the_host_A": 0.17, "guest_Bader_charge_e": 1.82, "segregation_energy_eV": -0.03}}, {"form": "in place of Au, 3.8 Å from the plane (the tightest site)", "such_places_per_nm2": 14.18, "r²SCAN": {"site_without_the_guest": {"neighbours": "12 Au at a mean 2.92 Å", "Voronoi_volume_A3": 17.5}, "guest_to_neighbours_A": {"Au": [2.8, 2.81, 2.81, 2.85, 2.85, 2.85, 2.86, 2.87, 2.87, 2.92, 2.92, 2.93]}, "guest_Voronoi_volume_A3": 16.5, "largest_move_of_the_host_A": 0.1, "guest_Bader_charge_e": 1.81, "segregation_energy_eV": 0.0}}, {"form": "in place of Au, on the plane (the roomiest site)", "such_places_per_nm2": 7.09, "r²SCAN": {"site_without_the_guest": {"neighbours": "12 Au at a mean 2.95 Å", "Voronoi_volume_A3": 18.5}, "guest_to_neighbours_A": {"Au": [2.81, 2.81, 2.89, 2.89, 2.89, 2.89, 2.92, 2.92, 2.93, 2.93, 2.95, 2.96]}, "guest_Voronoi_volume_A3": 17.5, "largest_move_of_the_host_A": 0.13, "guest_Bader_charge_e": 1.69, "segregation_energy_eV": 0.11}}, {"form": "interstitial, on the plane", "such_places_per_nm2": 7.09, "r²SCAN": {"nearest_site_of_the_clean_cell_A": 2.13, "guest_to_neighbours_A": {"Au": [2.47, 2.47, 2.48, 2.48, 2.48, 2.48, 2.69, 2.7]}, "guest_Voronoi_volume_A3": 13.3, "largest_move_of_the_host_A": 0.34, "guest_Bader_charge_e": 2.18, "segregation_energy_eV": 0.56}}, {"form": "interstitial, with an atom of Au pushed out of its site, 2.5 Å from the plane", "such_places_per_nm2": 14.18, "r²SCAN": {"site_without_the_guest": {"neighbours": "11 Au at a mean 2.90 Å", "Voronoi_volume_A3": 18.0}, "guest_off_that_site_A": 1.52, "guest_to_neighbours_A": {"Au": [2.47, 2.47, 2.47, 2.47, 2.49, 2.49, 2.65, 2.79]}, "guest_Voronoi_volume_A3": 13.4, "largest_move_of_the_host_but_for_the_pushed_atom_A": 1.44, "guest_Bader_charge_e": 2.18, "segregation_energy_eV": 0.67}}], "lowest_form": {"segregation_energy_eV": {"r²SCAN": -0.12, "PBEsol": -0.13, "RPBE": -0.12}, "agreement": "The methods agree on the sign. In r²SCAN, PBEsol and RPBE the boundary binds the guest. They span 0.01 eV, or 8% of the largest."}, "cohesion": {"method": "The cell is parted at the weakest cut that was found for the clean boundary (others may be as weak) by 13 Å of vacuum, with a dipole correction, and relaxed. The change in the work of separation is the guest's energy on the faces less that in its lowest form at the boundary (Rice and Wang's measure), so a positive one strengthens it and a negative one embrittles it. This is ideal brittle parting, with no plasticity, and it matters only as far as the guest gathers there. r²SCAN relaxed 6 of the potential's forms on the faces.", "lab_check": "This sort passed its lab check, of the sign of a guest's effect on cohesion in metals. Most of those measurements are loose, and the size of the change is unchecked.", "doubts": ["Some of these results are doubtful; see the notes after them."], "with_the_guest_in_its_lowest_form_on_or_just_under_either_face": {"form": "in place of Au, 2.3 Å beneath the outermost plane of a face", "r²SCAN": {"site_without_the_guest": {"neighbours": "12 Au at a mean 2.90 Å", "Voronoi_volume_A3": 17.2}, "guest_to_neighbours_A": {"Au": [2.68, 2.69, 2.75, 2.76, 2.8, 2.81, 2.81, 2.81, 2.81, 2.94, 2.94, 3.35]}, "guest_Voronoi_volume_A3": 15.9, "largest_move_of_the_host_A": 0.17, "guest_Bader_charge_e": 1.97, "change_in_work_function_eV": -0.04, "segregation_energy_eV": -0.26}, "change_in_work_of_separation_eV_per_guest": {"r²SCAN": -0.14, "PBEsol": -0.1, "RPBE": -0.11}, "at_this_coverage": {"r²SCAN": {"J_m2": -0.03, "percent_of_the_clean_work": -1.6}}, "agreement": "The methods agree on the sign. In r²SCAN, PBEsol and RPBE it lowers the work of this parting, which may not be the easiest. They span 0.04 eV, or 29% of the largest."}, "with_the_guest_left_where_that_cut_finds_it": {"form": "0.7 Å beyond the outermost plane of a face, with one Au site left empty on the other face", "r²SCAN": {"site_without_the_guest": {"neighbours": "10 Au at a mean 2.92 Å"}, "guest_to_neighbours_A": {"Au": [2.53, 2.53, 2.53, 2.53, 2.56]}, "largest_move_of_the_host_A": 0.32, "guest_Bader_charge_e": 1.76, "change_in_work_function_eV": -0.25, "segregation_energy_eV": 0.54}, "change_in_work_of_separation_eV_per_guest": {"r²SCAN": 0.67, "PBEsol": 0.96, "RPBE": 0.65}, "at_this_coverage": {"r²SCAN": {"J_m2": 0.15, "percent_of_the_clean_work": 7.6}}, "agreement": "The methods agree on the sign. In r²SCAN, PBEsol and RPBE it raises the work of this parting, which may not be the easiest. They span 0.31 eV, or 32% of the largest."}, "notes_on_the_results": {"doubts": ["A form on the faces that relaxed about 0.1 eV lower isn't counted, since in it the host slid or rebuilt."]}}, "structure": {"about": "The lowest form at the boundary, relaxed in r²SCAN, in Å, from the guest outwards. The boundary is normal to z.", "cell": [[7.291, 4.836, 0.0], [-7.291, 4.836, 0.0], [0.0, 0.0, 27.644]], "atoms": "Al 0.00 0.00 0.00; Au 0.00 0.00 2.58; Au 0.00 -2.57 -0.99; Au 1.42 2.15 -1.01; Au -1.42 2.15 -1.01; Au 1.44 -0.45 -2.32; Au -1.44 -0.45 -2.32; Au -2.82 -0.04 0.11; Au 2.82 -0.05 0.11; Au 0.00 2.62 1.47; Au 1.47 -2.24 1.46; Au -1.46 -2.24 1.46; Au 0.00 1.78 -3.58; Au -2.93 0.02 2.85; Au 2.93 0.02 2.85; Au -2.96 -2.69 -1.04; Au 2.96 -2.69 -1.04; Au -2.93 2.65 1.48; Au 2.93 2.65 1.48; Au 0.00 -2.59 3.98; Au -1.44 2.20 3.97; Au 1.44 2.20 3.97; Au 1.46 -3.07 -3.53; Au -1.46 -3.07 -3.53; Au 0.00 -0.87 -4.82; Au -2.91 1.76 -3.55; Au 2.91 1.76 -3.55; Au 0.00 4.39 -2.35; Au -4.37 -0.47 -2.35; Au 4.37 -0.47 -2.35; Au 1.44 -0.42 5.26; Au -1.44 -0.42 5.26; Au -2.91 -2.61 3.99; Au 2.91 -2.61 3.99; Au -2.91 -0.87 -4.82; Au 2.91 -0.87 -4.82; Au 5.82 -0.02 0.09; Au -5.82 -0.02 0.09; Au 1.46 1.34 -6.05; Au -1.46 1.34 -6.05; Au -5.84 0.01 2.84; Au 5.84 0.01 2.84; Au 0.00 1.79 6.49; Au -4.37 -0.42 5.30; Au 4.37 -0.42 5.30; Au 0.00 4.41 5.30; Au 0.00 -3.49 -6.04; Au 1.46 -3.04 6.48; Au -1.46 -3.04 6.49; Au -2.91 1.79 6.48; Au 2.91 1.79 6.48; Au 1.46 -1.29 -7.32; Au -1.46 -1.29 -7.32; Au -4.38 1.35 -6.04; Au 4.38 1.35 -6.04; Au -5.83 -0.86 -4.83; Au 5.83 -0.86 -4.83; Au 0.00 -0.85 7.76; Au 0.00 3.55 -7.32; Au -2.91 -0.85 7.76; Au 2.91 -0.85 7.76; Au 0.00 0.93 -8.52; Au -4.37 -1.29 -7.33; Au 4.38 -1.29 -7.33; Au 2.92 0.93 -8.52; Au -2.92 0.93 -8.52; Au -1.46 1.36 8.97; Au 1.46 1.36 8.97; Au 0.00 -3.47 8.97; Au -5.83 -0.85 7.77; Au 5.83 -0.85 7.77; Au 0.00 -1.70 -9.84; Au -4.37 1.36 8.97; Au 4.37 1.36 8.97; Au -5.83 0.93 -8.52; Au 5.83 0.93 -8.52; Au 2.92 -1.70 -9.84; Au -2.92 -1.70 -9.84; Au 1.46 3.13 -9.84; Au -1.46 3.13 -9.84; Au 1.46 -1.28 10.25; Au -1.46 -1.28 10.25; Au 0.00 3.56 10.26; Au -1.46 0.51 -10.99; Au 1.46 0.51 -10.99; Au -4.37 -1.28 10.26; Au 4.37 -1.28 10.26; Au 0.00 0.94 11.45; Au 0.00 -4.33 -10.99; Au 4.37 0.51 -10.99; Au -4.37 0.51 -10.99; Au -2.92 0.94 11.45; Au 2.92 0.94 11.45; Au -1.46 -2.12 -12.36; Au 1.46 -2.12 -12.36; Au 0.00 2.72 -12.36; Au -5.83 0.94 11.44; Au 5.83 0.94 11.44; Au 0.00 -1.70 12.77; Au -2.92 2.72 -12.36; Au 2.92 2.72 -12.36; Au 2.92 -1.70 12.77; Au -2.92 -1.70 12.77; Au -1.46 3.13 12.77; Au 1.46 3.13 12.77; Au -1.46 0.51 -13.73; Au 1.46 0.51 -13.73; Au 0.00 -4.33 -13.73; Au 4.37 0.51 -13.73; Au -4.37 0.51 -13.73"}, "run_times": ["relaxations with the learned potential PET-MAD, which propose the guest's sites, 3 runs (108 to 110 atoms): 71 to 298 s each on 16 vCPUs (AMD EPYC, Intel Xeon).", "r²SCAN relaxation, 13 runs (108 to 111 atoms): 86 to 801 s each on 8 vCPUs (AMD EPYC, AMD EPYC 9755, AMD EPYC 9845, Intel Xeon, Intel Xeon 6975P-C).", "r²SCAN single point, with a search for lower electronic states, in the DFT code (108 atoms): 35 s on one H200.", "r²SCAN single point, with a search for lower electronic states, in the DFT code, 12 runs (108 to 111 atoms): 33 to 53 s each on one H100.", "PBEsol stresses of the perfect crystal, for its lattice, in the DFT code (1 atoms): 5 s on 16 vCPUs (AMD EPYC).", "PBEsol single point, with a search for lower electronic states, in the DFT code, 5 runs (108 to 110 atoms): 17 to 23 s each on one H100.", "PBEsol single point, with a search for lower electronic states, in the DFT code (108 atoms): 21 s on one H200.", "RPBE stresses of the perfect crystal, for its lattice, in the DFT code (1 atoms): 8 s on 16 vCPUs (AMD EPYC).", "RPBE single point, with a search for lower electronic states, in the DFT code, 6 runs (108 to 110 atoms): 15 to 28 s each on one H100.", "r²SCAN single point, with a search for lower electronic states, in the DFT code (110 atoms): 636 s on 16 vCPUs (Intel Xeon).", "PBEsol single point, with a search for lower electronic states, in the DFT code (110 atoms): 251 s on 16 vCPUs (AMD EPYC).", "RPBE single point, with a search for lower electronic states, in the DFT code (110 atoms): 338 s on 16 vCPUs (Intel Xeon 6975P-C).", "r²SCAN relaxation, 14 runs (110 to 111 atoms): 13 to 31 s each on one H100."]}